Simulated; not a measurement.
{"material": "P4/nmm ThOSe(001) on Fdd2 PtF₄(100)", "family": "junctions of semiconductors and insulators", "design": {"substrate": "PtF4", "film": "ThOSe", "fit": 1}, "method": "One abrupt interface between two stoichiometric slabs in vacuum, at 0 K, with the film strained to the substrate. Indices are on the axes of each space group's standard setting. Each crystal was relaxed beforehand in r²SCAN+rVV10 in VASP. The learned potential PET-MAD ranked its faces and endings, and with D3 chose the arrangement, and but for magnetic metals and some other magnets set the film's thinning and inner displacements and each slab's far face, which DFT holds as they are. r²SCAN+rVV10 in our DFT code (PAW, 480 eV, dipole correction) relaxed up to 6 Å on each side of the interface, and the same atoms of each slab alone, for up to three pairs of endings. The values are those of the pair with the highest work of separation less the cost of its two cuts, which is the potential's less what the bare slabs gain in DFT. Band edges are those of the unstrained bulk crystals in HSE06, plus any spin–orbit shift from r²SCAN in VASP, lined up by the atoms' potentials in each slab's middle, and followed to the interface along any field there.", "check_against_measurements": {"summary": "The valence offsets were compared with published measurements on 103 pairs, whatever face was measured, and the conduction offsets on 40, many of them derived from measured gaps. They were 0.91 and 0.93 eV off (root mean square). Half of the valence offsets were within 0.38 eV, but 19 missed by over 1 eV, and the worst by 3.9 eV. Sorted afterwards, those with a face that is said to be made neutral by a partly filled plane, or with a warning of a field, did no better than predicting no change, and those with a gap of over 6 eV were about 1.2 eV off. The work and the dipole are unchecked. About a fifth of the library was added after this comparison: most of its magnets, ordered alloys and semimetals, every crystal of over 24 atoms, and those with Pr, Nd or a noble gas.", "properties": {"valence offset": {"bar": "missed, with a mean error in a change of 0.92 eV, against a bar of 0.35 and 1.76 for predicting no change", "least_change_taken_as_resolved": "0.95 eV"}, "conduction offset": {"bar": "missed, with a mean error in a change of 0.70 eV, against a bar of 0.35 and 1.42 for predicting no change", "least_change_taken_as_resolved": "0.95 eV"}}}, "warnings": ["Nothing tests how far the two crystals would react in time, or whether this interface could be grown. Other faces, endings or oxygen contents can give very different values."], "caution": "Some of these results are doubtful; see the notes after them.", "substrate": {"formula": "PtF4", "space_group": "Fdd2", "lattice_lengths_A": [9.236, 9.595, 5.534], "face": "(100)", "cells_in_the_ending": 1, "outer_planes_before_relaxing": "F₂, Pt at 1.2 Å, F₄ at 2.3 Å (the cut goes through a plane of F₄, and leaves it partly filled, with F₂)", "on_the_relaxed_bare_face": "each element's outermost atom lies at a depth of 0.0 Å for F and 1.4 Å for Pt", "hse06_gap_eV": 3.3, "r2scan_rvv10_gap_without_spin_orbit_coupling_eV": 1.82, "spin_orbit_coupling_included": true, "bare_ionisation_energy_eV": 11.74, "bare_electron_affinity_eV": 8.44}, "film": {"formula": "ThOSe", "space_group": "P4/nmm", "lattice_lengths_A": [4.03, 4.03, 7.042], "face": "(001)", "cells_in_the_ending": 1, "outer_planes_before_relaxing": "Se, Th at 1.2 Å, O₂ at 2.5 Å", "on_the_relaxed_bare_face": "each element's outermost atom lies at a depth of 0.0 Å for Se, 1.3 Å for Th and 2.7 Å for O", "note": "The lattice lengths are the unstrained crystal's, and the bare levels the strained film's.", "hse06_gap_eV": 1.31, "r2scan_rvv10_gap_without_spin_orbit_coupling_eV": 1.17, "spin_orbit_coupling_included": true, "bare_ionisation_energy_eV": 6.31, "bare_electron_affinity_eV": 5.0}, "fit": "5 cells of ThOSe(001) on 3 of PtF₄(100), with [110] along [011], in 79.6 Å² and 240 atoms; the film is strained by +0.9% and −2.8% in the plane and +1.4% along its normal", "values": {"valence_offset_eV": 2.1, "conduction_offset_eV": 0.11, "work_of_separation_J_per_m2": 1.12, "shortest_distance_across_A": 2.39, "interface_dipole_eV": -3.33, "alignment": "between types I and II, as the two conduction edges are nearly level"}, "standard_errors": {}, "definitions": {"valence_offset_eV": "The film's valence edge less the substrate's.", "conduction_offset_eV": "The film's conduction edge less the substrate's.", "work_of_separation_J_per_m2": "The energy to part the interface into two relaxed slabs, with the film still strained.", "shortest_distance_across_A": "The shortest distance between an atom of the substrate and one of the film.", "interface_dipole_eV": "How far joining raises the film's levels against the substrate's, from where a common vacuum level puts them."}, "search": ["the learned potential PET-MAD, with D3's dispersion, relaxed 32 placings, and has a work of separation of 1.47 J/m² for this one", "PtF₄ ends, before relaxing and in one cell of its face, in F₂, Pt at 1.2 Å, F₄ at 2.3 Å (the cut goes through a plane of F₄, and leaves it partly filled, with F₂)", "ThOSe ends, before relaxing and in one cell of its face, in Se, Th at 1.2 Å, O₂ at 2.5 Å"], "other_endings": [], "bonding": "shortest distance across 2.39 Å (Se–Pt, the film's atom first); contacts within 1.17 times their covalent radii and 0.7 Å of both atoms' shortest: Se–Pt 2.5 per nm² at 2.39–2.45 Å, Th–F 6.3 per nm² at 2.42–2.51 Å", "structure": {"cell_A": [[-2.767, 4.798, 0.0], [-13.834, -4.798, 0.0], [0.0, 0.0, 60.48]], "symbols": "F F Pt F F F F Pt F F F F Pt F F F F Pt F F F F Pt F F F F Pt F F F F Pt F F F F Pt F F F F Pt F F F F Pt F F F F Pt F F F F Pt F F F F Pt F F F F Pt F F F F Pt F F F F Pt F F F F Pt F F F F Pt F F F F Pt F F F F Pt F F F F Pt F F F F Pt F F F F Pt F F F F Pt F F Se Th O O Th Se Se Th O O Th Se Se Th O O Th Se Se Th O O Th Se Se Th O O Th Se Se Th O O Th Se Se Th O O Th Se Se Th O O Th Se Se Th O O Th Se Se Th O O Th Se Se Th O O Th Se Se Th O O Th Se Se Th O O Th Se Se Th O O Th Se Se Th O O Th Se Se Th O O Th Se Se Th O O Th Se Se Th O O Th Se Se Th O O Th Se Se Th O O Th Se", "substrate_atoms": 120, "positions_from_the_learned_potential_A": [[-7.93, 0.11, 6.93], [-6.62, -2.27, 7.21], [-7.12, -0.84, 8.31], [-11.03, 0.1, 8.01], [-7.75, 0.69, 9.47], [-6.21, -1.85, 9.77], [-6.18, 3.02, 8.69], [-7.13, 2.36, 10.33], [-5.52, 1.65, 11.0], [-8.29, 1.69, 11.85], [-4.12, -0.73, 11.4], [-4.21, 4.08, 11.77], [-8.33, 0.0, 12.86], [-7.05, 0.8, 13.99], [-9.8, 0.81, 14.0], [-5.65, 3.21, 14.02], [-5.67, -1.6, 14.03], [-4.18, 2.4, 15.16], [-8.44, 1.6, 16.3], [-5.65, 1.59, 16.31], [-4.27, 3.98, 16.33], [-4.29, -0.8, 16.34], [-5.56, 0.0, 17.47], [-9.82, 0.8, 18.61], [-7.04, 0.81, 18.61], [-5.65, -1.59, 18.64], [-5.67, 3.2, 18.64], [-6.95, 2.4, 19.78], [-5.61, 1.67, 20.85], [-8.27, 1.53, 21.12], [-4.2, -0.78, 20.85], [-4.08, 3.9, 21.47], [-8.19, -0.15, 22.25], [-6.96, 0.61, 23.67], [-9.66, 0.43, 23.55], [-6.06, 3.27, 23.27], [-5.75, -1.83, 23.77], [-5.26, 1.68, 24.16], [-10.91, 0.6, 25.82], [-5.97, 2.6, 25.8], [-2.39, 0.11, 6.93], [-3.86, 2.53, 7.21], [-4.35, 3.96, 8.31], [-5.49, 0.1, 8.01], [-2.22, 0.69, 9.47], [-3.44, 2.95, 9.77], [-14.48, -1.78, 8.69], [-1.59, 2.36, 10.33], [-13.82, -3.15, 11.0], [-2.76, 1.69, 11.85], [-15.19, -0.73, 11.4], [-12.51, -0.71, 11.77], [-2.8, 0.0, 12.86], [-1.52, 0.8, 13.99], [-4.27, 0.81, 14.0], [-13.95, -1.59, 14.02], [-2.9, 3.2, 14.03], [-12.48, -2.4, 15.16], [-2.9, 1.6, 16.3], [-13.95, -3.21, 16.31], [-12.57, -0.81, 16.33], [-15.36, -0.8, 16.34], [-0.03, 0.0, 17.47], [-4.29, 0.8, 18.61], [-1.5, 0.81, 18.61], [-2.89, 3.21, 18.64], [-13.97, -1.6, 18.64], [-1.41, 2.4, 19.78], [-13.98, -3.21, 20.92], [-2.79, 1.58, 20.99], [-15.36, -0.81, 20.97], [-12.69, -0.76, 21.5], [-2.84, -0.02, 22.12], [-1.78, 0.8, 23.44], [-4.57, 0.86, 22.58], [-14.48, -1.28, 23.68], [-3.65, 2.57, 24.63], [-13.34, -2.44, 24.8], [-4.55, 0.1, 24.92], [-1.33, 1.87, 25.78], [-13.46, 0.11, 6.93], [-12.16, -2.27, 7.21], [-12.65, -0.84, 8.31], [-13.79, -4.7, 8.01], [-13.28, 0.69, 9.47], [-11.74, -1.85, 9.77], [-8.95, -1.78, 8.69], [-9.89, -2.44, 10.33], [-11.05, 1.65, 11.0], [-11.06, -3.11, 11.85], [-9.65, -0.73, 11.4], [-6.98, -0.71, 11.77], [-13.86, 0.0, 12.86], [-12.59, 0.8, 13.99], [-12.57, -3.98, 14.0], [-8.42, -1.59, 14.02], [-11.2, -1.6, 14.03], [-6.95, -2.4, 15.16], [-11.2, -3.2, 16.3], [-11.19, 1.59, 16.31], [-7.04, -0.81, 16.33], [-9.82, -0.8, 16.34], [-11.1, 0.0, 17.47], [-12.59, -4.0, 18.61], [-12.57, 0.81, 18.61], [-11.19, -1.59, 18.64], [-8.44, -1.6, 18.64], [-9.71, -2.4, 19.78], [-11.2, 1.58, 20.88], [-11.2, -3.17, 21.0], [-9.64, -0.84, 21.02], [-6.86, -0.8, 21.08], [-14.12, 0.15, 22.3], [-13.0, 1.0, 23.52], [-13.0, -3.78, 23.16], [-8.31, -1.79, 23.35], [-11.73, -1.68, 24.18], [-9.72, 1.97, 24.79], [-12.23, -3.71, 25.84], [-7.11, -1.13, 25.87], [-2.08, 1.97, 53.55], [-13.43, -1.39, 52.24], [-13.98, -3.3, 50.93], [-15.36, -0.9, 50.93], [-2.08, 1.97, 49.59], [-13.43, -1.38, 48.37], [-2.08, 1.97, 46.41], [-13.43, -1.38, 45.17], [-13.98, -3.3, 43.82], [-15.36, -0.9, 43.82], [-2.08, 1.97, 42.48], [-13.43, -1.38, 41.23], [-2.08, 1.97, 39.27], [-13.43, -1.38, 38.03], [-13.98, -3.3, 36.69], [-15.36, -0.9, 36.69], [-2.08, 1.97, 35.34], [-13.43, -1.38, 34.1], [-2.08, 1.97, 32.14], [-13.44, -1.37, 30.89], [-13.96, -3.27, 29.52], [-15.29, -0.91, 29.52], [-2.02, 1.94, 28.05], [-13.36, -1.22, 26.91], [-5.96, 2.93, 53.55], [-3.47, 4.37, 52.24], [-4.02, 2.45, 50.93], [-2.63, 0.05, 50.93], [-5.96, 2.93, 49.59], [-3.47, 4.37, 48.37], [-5.96, 2.93, 46.41], [-3.47, 4.37, 45.17], [-4.02, 2.45, 43.82], [-2.64, 0.06, 43.82], [-5.96, 2.93, 42.48], [-3.47, 4.37, 41.23], [-5.96, 2.93, 39.27], [-3.47, 4.37, 38.03], [-4.02, 2.45, 36.69], [-2.64, 0.06, 36.69], [-5.96, 2.93, 35.34], [-3.47, 4.37, 34.1], [-5.96, 2.93, 32.14], [-3.44, 4.35, 30.81], [-3.97, 2.45, 29.6], [-2.56, 0.03, 29.58], [-5.88, 2.9, 28.17], [-3.44, 4.25, 27.07], [-10.94, 0.05, 53.55], [-8.45, 1.49, 52.24], [-9.0, -0.42, 50.93], [-10.38, 1.97, 50.93], [-10.94, 0.06, 49.59], [-8.45, 1.49, 48.37], [-10.94, 0.05, 46.41], [-8.45, 1.49, 45.17], [-9.0, -0.42, 43.82], [-10.38, 1.97, 43.82], [-10.94, 0.05, 42.48], [-8.45, 1.49, 41.23], [-10.94, 0.05, 39.27], [-8.45, 1.49, 38.03], [-9.0, -0.42, 36.69], [-10.38, 1.97, 36.69], [-10.94, 0.05, 35.34], [-8.45, 1.49, 34.1], [-10.94, 0.05, 32.14], [-8.43, 1.49, 30.92], [-9.0, -0.38, 29.56], [-10.38, 1.99, 29.56], [-10.93, 0.14, 28.13], [-8.42, 1.45, 26.89], [-7.06, -0.91, 53.55], [-4.57, 0.53, 52.24], [-5.12, -1.38, 50.93], [-6.51, 1.01, 50.93], [-7.06, -0.9, 49.59], [-4.57, 0.53, 48.37], [-7.06, -0.91, 46.41], [-4.57, 0.53, 45.17], [-5.13, -1.38, 43.82], [-6.51, 1.01, 43.82], [-7.06, -0.9, 42.48], [-4.57, 0.53, 41.23], [-7.06, -0.91, 39.27], [-4.57, 0.53, 38.03], [-5.13, -1.38, 36.69], [-6.51, 1.01, 36.69], [-7.06, -0.9, 35.34], [-4.57, 0.53, 34.1], [-7.06, -0.91, 32.14], [-4.54, 0.51, 30.74], [-5.16, -1.47, 29.57], [-6.58, 1.0, 29.55], [-7.08, -0.94, 28.22], [-4.53, 0.47, 27.39], [-12.04, -3.78, 53.55], [-9.55, -2.35, 52.24], [-12.87, 0.53, 50.93], [-11.49, -1.86, 50.93], [-12.04, -3.78, 49.59], [-9.55, -2.34, 48.37], [-12.04, -3.78, 46.41], [-9.55, -2.34, 45.17], [-12.87, 0.54, 43.82], [-11.49, -1.86, 43.82], [-12.04, -3.78, 42.48], [-9.55, -2.34, 41.23], [-12.04, -3.78, 39.27], [-9.55, -2.34, 38.03], [-12.87, 0.54, 36.69], [-11.49, -1.86, 36.69], [-12.04, -3.78, 35.34], [-9.55, -2.34, 34.1], [-12.04, -3.78, 32.14], [-9.58, -2.32, 30.79], [-12.91, 0.53, 29.53], [-11.55, -1.83, 29.57], [-12.07, -3.73, 28.21], [-9.67, -2.24, 27.1]], "relaxed_positions_A": [[-7.93, 0.11, 6.93], [-6.62, -2.27, 7.21], [-7.12, -0.84, 8.31], [-11.03, 0.1, 8.01], [-7.75, 0.69, 9.47], [-6.21, -1.85, 9.77], [-6.18, 3.02, 8.69], [-7.13, 2.36, 10.33], [-5.52, 1.65, 11.0], [-8.29, 1.69, 11.85], [-4.12, -0.73, 11.4], [-4.21, 4.08, 11.77], [-8.33, 0.0, 12.86], [-7.05, 0.8, 13.99], [-9.8, 0.81, 14.0], [-5.65, 3.21, 14.02], [-5.67, -1.6, 14.03], [-4.18, 2.4, 15.16], [-8.44, 1.6, 16.3], [-5.65, 1.59, 16.31], [-4.27, 3.98, 16.33], [-4.29, -0.8, 16.34], [-5.56, 0.0, 17.47], [-9.82, 0.8, 18.61], [-7.04, 0.81, 18.61], [-5.65, -1.59, 18.64], [-5.67, 3.2, 18.64], [-6.95, 2.4, 19.78], [-5.61, 1.68, 20.84], [-8.24, 1.53, 21.13], [-4.2, -0.76, 20.8], [-4.09, 3.9, 21.4], [-8.13, -0.16, 22.29], [-6.93, 0.66, 23.76], [-9.6, 0.43, 23.56], [-6.1, 3.25, 23.15], [-5.69, -1.81, 23.78], [-5.21, 1.74, 24.08], [-10.86, 0.61, 25.75], [-5.9, 2.66, 25.68], [-2.39, 0.11, 6.93], [-3.86, 2.53, 7.21], [-4.35, 3.96, 8.31], [-5.49, 0.1, 8.01], [-2.22, 0.69, 9.47], [-3.44, 2.95, 9.77], [-14.48, -1.78, 8.69], [-1.59, 2.36, 10.33], [-13.82, -3.15, 11.0], [-2.76, 1.69, 11.85], [-15.19, -0.73, 11.4], [-12.51, -0.71, 11.77], [-2.8, 0.0, 12.86], [-1.52, 0.8, 13.99], [-4.27, 0.81, 14.0], [-13.95, -1.59, 14.02], [-2.9, 3.2, 14.03], [-12.48, -2.4, 15.16], [-2.9, 1.6, 16.3], [-13.95, -3.21, 16.31], [-12.57, -0.81, 16.33], [-15.36, -0.8, 16.34], [-0.03, 0.0, 17.47], [-4.29, 0.8, 18.61], [-1.5, 0.81, 18.61], [-2.89, 3.21, 18.64], [-13.97, -1.6, 18.64], [-1.41, 2.4, 19.78], [-13.99, -3.21, 20.91], [-2.8, 1.6, 20.96], [-15.37, -0.8, 20.95], [-12.7, -0.74, 21.45], [-2.84, -0.02, 22.06], [-1.76, 0.78, 23.37], [-4.57, 0.84, 22.52], [-14.5, -1.28, 23.61], [-3.62, 2.72, 24.31], [-13.32, -2.42, 24.76], [-4.37, 0.21, 24.79], [-1.28, 1.86, 25.66], [-13.46, 0.11, 6.93], [-12.16, -2.27, 7.21], [-12.65, -0.84, 8.31], [-13.79, -4.7, 8.01], [-13.28, 0.69, 9.47], [-11.74, -1.85, 9.77], [-8.95, -1.78, 8.69], [-9.89, -2.44, 10.33], [-11.05, 1.65, 11.0], [-11.06, -3.11, 11.85], [-9.65, -0.73, 11.4], [-6.98, -0.71, 11.77], [-13.86, 0.0, 12.86], [-12.59, 0.8, 13.99], [-12.57, -3.98, 14.0], [-8.42, -1.59, 14.02], [-11.2, -1.6, 14.03], [-6.95, -2.4, 15.16], [-11.2, -3.2, 16.3], [-11.19, 1.59, 16.31], [-7.04, -0.81, 16.33], [-9.82, -0.8, 16.34], [-11.1, 0.0, 17.47], [-12.59, -4.0, 18.61], [-12.57, 0.81, 18.61], [-11.19, -1.59, 18.64], [-8.44, -1.6, 18.64], [-9.71, -2.4, 19.78], [-11.2, 1.58, 20.88], [-11.19, -3.17, 20.99], [-9.62, -0.85, 21.02], [-6.84, -0.81, 21.1], [-14.13, 0.15, 22.29], [-13.0, 0.98, 23.54], [-12.99, -3.8, 23.15], [-8.24, -1.84, 23.35], [-11.74, -1.67, 24.06], [-9.68, 1.97, 24.79], [-12.22, -3.67, 25.78], [-7.1, -1.15, 25.82], [-2.05, 1.97, 53.5], [-13.39, -1.39, 52.2], [-13.94, -3.31, 50.89], [-15.32, -0.91, 50.89], [-2.05, 1.97, 49.55], [-13.39, -1.39, 48.33], [-2.05, 1.97, 46.37], [-13.39, -1.39, 45.12], [-13.94, -3.3, 43.78], [-15.33, -0.91, 43.78], [-2.05, 1.97, 42.43], [-13.39, -1.39, 41.19], [-2.05, 1.97, 39.23], [-13.39, -1.39, 37.98], [-13.94, -3.3, 36.64], [-15.33, -0.91, 36.64], [-2.05, 1.97, 35.3], [-13.39, -1.39, 34.05], [-2.05, 1.97, 32.09], [-13.41, -1.38, 30.88], [-13.93, -3.27, 29.48], [-15.27, -0.92, 29.48], [-1.99, 1.94, 28.06], [-13.34, -1.22, 26.84], [-5.92, 2.93, 53.5], [-3.43, 4.37, 52.2], [-3.98, 2.45, 50.89], [-2.6, 0.05, 50.89], [-5.92, 2.93, 49.55], [-3.43, 4.37, 48.33], [-5.92, 2.93, 46.37], [-3.43, 4.37, 45.12], [-3.98, 2.45, 43.78], [-2.6, 0.05, 43.78], [-5.92, 2.93, 42.43], [-3.43, 4.37, 41.19], [-5.92, 2.93, 39.23], [-3.43, 4.37, 37.98], [-3.98, 2.45, 36.64], [-2.6, 0.05, 36.64], [-5.92, 2.93, 35.3], [-3.43, 4.37, 34.05], [-5.92, 2.93, 32.09], [-3.41, 4.35, 30.81], [-3.95, 2.44, 29.57], [-2.54, 0.03, 29.55], [-5.82, 2.92, 28.16], [-3.41, 4.24, 26.97], [-10.9, 0.05, 53.5], [-8.41, 1.49, 52.2], [-8.96, -0.43, 50.89], [-10.34, 1.97, 50.89], [-10.9, 0.05, 49.55], [-8.41, 1.49, 48.33], [-10.9, 0.05, 46.37], [-8.41, 1.49, 45.12], [-8.96, -0.43, 43.78], [-10.35, 1.97, 43.78], [-10.9, 0.05, 42.43], [-8.41, 1.49, 41.19], [-10.9, 0.05, 39.23], [-8.41, 1.49, 37.98], [-8.96, -0.43, 36.64], [-10.35, 1.97, 36.64], [-10.9, 0.05, 35.3], [-8.41, 1.49, 34.05], [-10.9, 0.05, 32.09], [-8.4, 1.49, 30.9], [-8.97, -0.37, 29.52], [-10.35, 1.98, 29.51], [-10.9, 0.12, 28.12], [-8.38, 1.45, 26.8], [-7.03, -0.91, 53.5], [-4.54, 0.53, 52.2], [-5.09, -1.39, 50.89], [-6.47, 1.01, 50.89], [-7.03, -0.91, 49.55], [-4.54, 0.53, 48.33], [-7.03, -0.91, 46.37], [-4.54, 0.53, 45.12], [-5.09, -1.39, 43.78], [-6.47, 1.01, 43.78], [-7.03, -0.91, 42.43], [-4.54, 0.53, 41.19], [-7.03, -0.91, 39.23], [-4.54, 0.53, 37.98], [-5.09, -1.39, 36.64], [-6.47, 1.01, 36.64], [-7.03, -0.91, 35.3], [-4.54, 0.53, 34.05], [-7.03, -0.91, 32.09], [-4.51, 0.52, 30.77], [-5.12, -1.46, 29.52], [-6.54, 1.01, 29.48], [-7.05, -0.94, 28.23], [-4.49, 0.48, 27.25], [-12.01, -3.79, 53.5], [-9.52, -2.35, 52.2], [-12.84, 0.53, 50.89], [-11.45, -1.87, 50.89], [-12.01, -3.78, 49.55], [-9.52, -2.35, 48.33], [-12.01, -3.79, 46.37], [-9.52, -2.35, 45.12], [-12.84, 0.53, 43.78], [-11.46, -1.87, 43.78], [-12.01, -3.79, 42.43], [-9.52, -2.35, 41.19], [-12.01, -3.79, 39.23], [-9.52, -2.35, 37.98], [-12.84, 0.53, 36.64], [-11.46, -1.87, 36.64], [-12.01, -3.79, 35.3], [-9.52, -2.35, 34.05], [-12.01, -3.79, 32.09], [-9.55, -2.33, 30.8], [-12.87, 0.51, 29.47], [-11.52, -1.84, 29.53], [-12.03, -3.74, 28.2], [-9.64, -2.24, 27.0]], "largest_force_eV_per_A": 0.033}, "notes_on_the_results": {"warnings": ["The slab of PtF₄ carries a field, by which its levels are put 0.20 eV higher at the interface than in its middle. The values are less sure for that.", "Alone, the slab of PtF₄ has states deep in its gap, as a face that isn't fully reconstructed does. Its bare levels, the dipole and the work may therefore be far from a real surface's, and so may the line-up where the crystals hardly bond.", "The joined cell has next to no gap in r²SCAN, so the offsets depend on how the states there are filled.", "The joined cell has rearranged, moving an atom of F in PtF₄ by 3.3 Å, and another search could end elsewhere.", "Alone, the slab of PtF₄ has rearranged, moving an atom of F by 2.2 Å. Its bare levels are that slab's, and the work is measured against it."]}, "run_times": ["structure search with the learned potential PET-MAD and D3 (240 atoms): 913 s on 16 vCPUs (AMD EPYC).", "r²SCAN+rVV10 potentials and edges of a bulk crystal in our DFT code, 2 runs (6 to 10 atoms): 6 to 12 s each on 16 vCPUs (AMD EPYC).", "HSE06 band edges of a bulk crystal in our DFT code, 2 runs (6 to 10 atoms): 9 to 19 s each on 16 vCPUs (AMD EPYC).", "r²SCAN+rVV10 relaxation of a slab in our DFT code, 4 runs (120 to 240 atoms): 215 to 4,467 s each on 16 vCPUs (AMD EPYC, Intel Xeon).", "r²SCAN+rVV10 single point of a slab in our DFT code, 3 runs (120 to 240 atoms): 71 to 1,395 s each on 16 vCPUs (Intel Xeon)."]}